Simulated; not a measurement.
{"material": "amorphous Sb₁₈S₈₂", "family": "chalcogenide glasses", "design": {"Ge": 0, "As": 0, "Sb": 18, "Si": 0, "Ga": 0, "chalcogens": {"S": 100}}, "nominal_atomic_percent": {"Sb": 18, "S": 82.0}, "method": "One small cell of this glass. Two learned potentials were used, both NEPs fitted to r²SCAN-D3. The second is the first, fitted further with 1,739 structures of Sb with S, Se or Te. The second quenched this cell from the melt, at the density of its own larger glasses. The first's quench, which is also among the runs, only gave the glass's own record its density. r²SCAN-D3 in the DFT code relaxed the atoms without spin, with the volume held, and HSE06 was run on the result. A gap lies between a cell's highest filled and lowest empty levels at Γ. The gap without tail states leaves about four orbitals per hundred atoms out of each band. The formation energy is from the elements' crystals, with no correction. The quench is many orders of magnitude faster than any real melt's, and the glass has no hydrogen or pores, so a deposited film may be denser or lighter. This composition may crystallise or unmix when it is really melted. The potentials' structures are approximate, which can leave the gaps a little too narrow, and the second's haven't been compared with measurements. No glass with Sb and without Ge was compared with measurements.", "check_against_measurements": "None of these values has been checked against measurements.", "atoms_in_the_cell": {"S": 64, "Sb": 14}, "shows_crystalline_order": false, "formation_energy_ev_per_atom": -0.03, "r2scan_gap_ev": null, "r2scan_gap_without_tail_states_ev": 2.204, "hse06_gap_ev": null, "hse06_gap_without_tail_states_ev": 2.833, "relaxation": {"converged": true, "largest_force_left_ev_per_angstrom": 0.056}, "structure_from_the_learned_potential": {"cubic_cell_side_angstrom": 13.016, "positions_angstrom": {"S": [[7.673, 3.706, 4.373], [5.865, 4.86, 10.332], [0.594, 6.195, 6.454], [3.41, 1.315, 6.63], [1.529, 5.313, 4.85], [8.058, 0.506, 3.893], [4.615, 2.271, 1.396], [8.93, 9.597, 10.672], [11.66, 9.611, 12.88], [8.908, 10.052, 2.208], [10.267, 10.304, 5.554], [2.113, 10.153, 3.128], [2.916, 3.42, 1.234], [5.515, 1.204, 10.962], [12.478, 0.275, 5.571], [4.887, 3.72, 8.916], [6.653, 7.331, 0.998], [1.459, 8.238, 3.168], [11.862, 9.131, 5.122], [8.017, 11.376, 7.501], [4.579, 7.512, 4.18], [9.633, 8.156, 2.561], [11.046, 4.971, 8.73], [11.779, 4.052, 12.814], [3.618, 8.076, 0.129], [6.354, 10.734, 12.548], [12.481, 11.718, 10.301], [2.881, 2.034, 4.797], [7.726, 6.625, 12.244], [8.789, 2.656, 10.525], [6.502, 11.346, 8.876], [0.96, 0.084, 10.405], [7.86, 2.286, 2.906], [9.847, 12.873, 0.557], [3.014, 10.006, 10.381], [5.698, 7.321, 5.875], [8.572, 7.831, 7.547], [11.097, 6.72, 9.845], [11.042, 12.351, 9.065], [10.788, 3.032, 5.998], [3.451, 4.936, 8.156], [0.093, 4.466, 3.683], [2.25, 2.77, 11.2], [11.771, 5.972, 3.306], [12.528, 2.066, 6.558], [12.995, 7.434, 9.641], [0.144, 0.671, 3.683], [2.217, 0.423, 3.737], [1.221, 6.162, 10.654], [3.917, 8.801, 8.992], [3.034, 4.267, 12.389], [6.163, 0.003, 4.509], [6.076, 12.203, 0.936], [4.384, 10.7, 5.941], [8.512, 7.183, 3.981], [9.349, 2.195, 7.176], [0.683, 9.609, 12.796], [9.905, 4.485, 0.643], [9.625, 6.342, 12.779], [4.848, 6.552, 0.882], [12.252, 2.248, 0.564], [11.217, 0.862, 12.434], [1.191, 10.9, 7.497], [5.8, 3.532, 5.181]], "Sb": [[5.911, 1.443, 6.543], [2.713, 9.09, 6.816], [1.303, 7.424, 0.792], [4.185, 0.374, 12.857], [2.735, 12.057, 8.991], [4.57, 9.969, 3.615], [7.677, 8.962, 5.582], [1.377, 4.084, 9.261], [7.91, 11.79, 10.896], [8.656, 4.144, 8.599], [9.871, 9.842, 8.399], [6.783, 3.113, 11.89], [11.135, 11.1, 1.807], [11.25, 6.741, 5.612]]}}, "structure_relaxed_by_dft": {"cubic_cell_side_angstrom": 13.016, "positions_angstrom": {"S": [[7.183, 4.039, 3.536], [5.66, 4.534, 10.92], [0.98, 5.844, 6.128], [2.996, 1.873, 6.043], [1.709, 5.241, 4.288], [7.951, 0.9, 3.988], [4.388, 2.445, 1.187], [9.076, 9.596, 11.035], [11.778, 9.094, 0.568], [9.986, 10.608, 3.708], [10.848, 10.091, 5.428], [3.577, 10.341, 1.96], [2.412, 3.098, 1.029], [5.233, 0.828, 10.974], [11.69, 0.352, 5.932], [5.363, 3.779, 8.97], [6.4, 7.142, 1.56], [1.848, 9.491, 2.626], [12.532, 8.926, 5.073], [8.704, 11.609, 7.945], [4.802, 7.646, 4.196], [8.888, 8.856, 3.005], [11.07, 4.444, 9.092], [11.458, 4.15, 12.673], [3.611, 7.47, 12.91], [6.419, 10.741, 12.801], [12.866, 11.293, 10.798], [2.536, 1.383, 4.064], [7.793, 7.42, 0.013], [8.28, 2.165, 9.908], [6.879, 11.367, 8.849], [1.347, 12.751, 10.784], [7.593, 2.297, 2.527], [10.489, 12.492, 0.476], [3.483, 9.975, 10.31], [5.368, 7.402, 6.17], [8.433, 7.812, 8.093], [11.204, 6.26, 10.107], [11.283, 12.125, 9.899], [10.432, 3.403, 5.71], [3.937, 4.969, 8.204], [0.07, 4.321, 3.495], [1.696, 2.991, 10.897], [11.814, 5.922, 3.271], [11.939, 2.277, 6.578], [12.634, 7.267, 9.049], [12.442, 0.263, 4.005], [1.408, 12.705, 4.107], [1.432, 6.514, 9.666], [4.308, 8.939, 8.732], [2.217, 4.308, 12.44], [6.08, 0.23, 4.577], [6.25, 12.35, 1.067], [4.051, 10.933, 5.681], [8.708, 7.648, 4.6], [8.711, 3.0, 6.729], [0.317, 8.235, 12.533], [9.474, 4.656, 12.463], [9.426, 6.439, 0.632], [4.859, 6.063, 0.789], [11.592, 2.572, 0.914], [11.162, 1.085, 12.441], [1.242, 10.717, 7.729], [5.258, 3.854, 4.273]], "Sb": [[5.457, 2.138, 6.065], [2.777, 9.086, 6.735], [1.672, 7.295, 1.373], [4.152, 0.243, 0.086], [2.911, 11.958, 9.007], [5.27, 10.077, 3.762], [7.352, 8.951, 6.328], [1.539, 4.203, 8.756], [7.908, 11.76, 11.101], [8.57, 4.361, 8.856], [10.096, 9.719, 8.862], [6.787, 2.548, 11.835], [12.675, 11.353, 0.491], [11.652, 6.679, 5.66]]}}, "notes_on_the_results": {"why_null": "Values of r2scan_gap_ev and hse06_gap_ev that aren't known to be sound are left out."}, "run_times": ["the first learned potential's quench at 0.5 K/ps in LAMMPS, 4 melts to a run, 4 runs (400 atoms): 4,861 to 4,942 s each on 4 vCPUs (AMD EPYC).", "the second learned potential's quench at 0.5 K/ps in LAMMPS, 16 melts to a run: 6,296 s on 16 vCPUs (AMD EPYC).", "the second learned potential's quench of small cells in LAMMPS, 6 cells to a run: 157 s on 8 vCPUs (AMD EPYC).", "r²SCAN-D3 relaxation of the atoms in the DFT code, 6 cells to a run: 279 s on 16 vCPUs (AMD EPYC).", "HSE06 single point, 6 cells to a run: 137 s on 16 vCPUs (Intel Xeon).", "r²SCAN-D3 single point, 6 cells to a run: 57 s on 16 vCPUs (AMD EPYC)."]}